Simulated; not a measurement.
{"formula": "Sc4AuZn3", "space_group": "P4/mmm", "property": "Bader charges", "method": {"name": "r²SCAN, with Bader's analysis of the density", "program": "our DFT code", "known_error": "In our tests on over 100 crystals, our DFT code's and VASP's mean charges of an element differed by 0.01 e in the median, and by about 0.3 e at most, in perchlorates, where our DFT code's match a calculation with all the electrons."}, "notes": ["Sites are numbered by element in the order of the structure's list, and are given only where an element's atoms differ by 0.05 e or more.", "A Bader charge is not an oxidation state: in a salt it's usually smaller, and in an alloy it also counts how the atoms share the space.", "Our own script averages the atoms' charges, and gives any maximum of the density on a bond between two like atoms of a non-metal or metalloid to those atoms.", "Electrons between the atoms, as in an electride, count as an atom's unless the density has a maximum there.", "The values leave out spin–orbit coupling."], "values": {"mean_charges_e": {"Sc": 1.51, "Au": -2.18, "Zn": -1.29}, "charges_of_unlike_sites_e": {"Zn1": -1.33, "Zn2": -1.09, "Zn3": -1.44}, "mean_basin_volumes_Å3": {"Sc": 11.9, "Au": 30.7, "Zn": 23.6}}, "structure": {"cell": {"a": 4.728, "c": 6.671}, "sites": [["Sc", "4i", 0, 0.5, 0.2526], ["Au", "1a", 0, 0, 0], ["Zn", "1b", 0, 0, 0.5], ["Zn", "1c", 0.5, 0.5, 0], ["Zn", "1d", 0.5, 0.5, 0.5]], "relaxed_in": "r²SCAN", "starting_structure": "a guess, made by putting other elements into another crystal's structure, and relaxing or resizing it with learned potentials"}, "ground_state": {"method": "r²SCAN", "program": "our DFT code", "energy_above_hull_meV_per_atom": 0, "magnetic_order": "none"}, "run_times": {"this_property": ["Our DFT code, r²SCAN single point with Bader charges (8 atoms, 576 k-points): 22 s on 4 vCPUs (AMD EPYC)."]}}